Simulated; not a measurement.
{"formula": "LaCu4Ge2", "space_group": "Cmmm", "property": "orbital make-up of the electronic states", "method": {"name": "r²SCAN, with Löwdin's projections of the states", "program": "our DFT code", "known_error": "In our tests on 61 crystals, our DFT code and VASP agreed within 0.05 eV on a centre and 1 point on a share nine times in ten, but another choice of orbitals often changes a share by 10 to 60% of itself, and typically moves a centre by 0.1 eV, or by 0.3 for an early metal's d and 0.7 for a metal's p."}, "notes": ["Our DFT code projects the states on free atoms' orbitals, made orthogonal by Löwdin's method, and our own script averages over energy, so counts and shares are approximate.", "A shell's centre is the mean energy of the middle 80% of its filled states, over all its element's atoms, and its marks are the means around their 10% and 90% points. Its count includes its share of the bonds, so a formally empty shell has one too.", "Energies are from the Fermi level, and states are counted down to −12 eV, or −17 for La 5d, Ge 4s and Ge 4p. A shell may have gaps between its marks, so its centre is a mean and needn't be a level. Weight in a distant band can pull a mark far out, and the centre too.", "Densities of states are of both spins, and are converged to about 5%, except beside narrow peaks and in dips. Those at the Fermi level are averaged over about 0.1 eV, so beside a steep edge they take in its tail.", "The rest of the states lies in shells that aren't named, such as most elements' outer s, or in no orbital, as between the atoms. Most metals' empty p shells aren't projected on, so their neighbours' counts and shares take in part of that weight.", "The d shell of La is wide enough to take in part of the neighbours' states, so its weight in the filled states and at the Fermi level can be too high.", "The f shell of La is empty in the free atom, so its count is mixed in from other states, and its weight in the filled states and at the Fermi level depends much on the projection."], "structure": {"cell": {"a": 4.178, "b": 13.048, "c": 4.188}, "sites": [["La", "2a", 0, 0, 0], ["Cu", "4i", 0, 0.305, 0], ["Cu", "4j", 0, 0.1939, 0.5], ["Ge", "4j", 0, 0.3994, 0.5]], "relaxed_in": "r²SCAN", "starting_structure": "a guess, made by putting other elements into a known structure and scaling its cell"}, "values": {"filled_shells": {"La 5d": {"electrons_per_atom": 2.3, "centre_eV": -2.6, "lower_mark_eV": -8.0, "upper_mark_eV": -0.4}, "La 4f": {"electrons_per_atom": 0.2, "centre_eV": -2.01, "lower_mark_eV": -5.5, "upper_mark_eV": -0.2}, "Cu 3d": {"electrons_per_atom": 9.7, "centre_eV": -3.21, "lower_mark_eV": -4.4, "upper_mark_eV": -2.1}, "Ge 4s": {"electrons_per_atom": 1.4, "centre_eV": -9.05, "lower_mark_eV": -10.6, "upper_mark_eV": -3.1}, "Ge 4p": {"electrons_per_atom": 3.2, "centre_eV": -3.35, "lower_mark_eV": -6.5, "upper_mark_eV": -0.8}}, "states_at_the_fermi_level_per_eV_per_atom": 0.3, "mean_states_per_eV_per_atom_in_ranges_from_the_fermi_level": {"−1.5 to 0 eV": 0.44, "−0.3 to 0 eV": 0.32, "0 to 0.3 eV": 0.31, "0 to 1.5 eV": 0.3}, "shares_at_the_fermi_level_percent": {"Ge 4p": 28, "La 5d": 23, "Cu 3d": 18, "La 4f": 4, "Ge 4s": 4, "the rest": 22}, "states_at_the_fermi_level_per_eV_per_atom_of_its_element": {"La 5d": 0.49, "La 4f": 0.083, "Cu 3d": 0.096, "Ge 4s": 0.039, "Ge 4p": 0.3}}, "ground_state": {"method": "r²SCAN", "program": "our DFT code", "energy_above_hull_meV_per_atom": 74, "magnetic_order": "none"}, "notes_on_the_results": {"notes": ["Within 1.5 eV of the Fermi level the density of states, per eV and atom and averaged over about 0.1 eV, is highest (0.58) at the lower end of that range. Within 1.5 eV of the Fermi level it is lowest (0.23) at +1.35 eV."]}, "run_times": {"this_property": ["Our DFT code, r²SCAN single point with density of states (7 atoms, 9×9×9 k-mesh, 4,624-point k-mesh for the density of states): 42 s on 16 vCPUs (AMD EPYC)."]}}